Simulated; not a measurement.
{"material": "Cmc2₁ Mg₂PN₃(100) on I4₁/a BaWO₄(101)", "family": "junctions of semiconductors and insulators", "design": {"substrate": "BaWO4", "film": "Mg2PN3", "fit": 1}, "method": "One abrupt interface between two stoichiometric slabs in vacuum, at 0 K, with the film strained to the substrate. Indices are on the axes of each space group's standard setting. Each crystal was relaxed beforehand in r²SCAN+rVV10 in VASP. The learned potential PET-MAD ranked its faces and endings, and with D3 chose the arrangement, and but for magnetic metals and some other magnets set the film's thinning and inner displacements and each slab's far face, which DFT holds as they are. r²SCAN+rVV10 in our DFT code (PAW, 480 eV, dipole correction) relaxed up to 6 Å on each side of the interface, and the same atoms of each slab alone, for up to three pairs of endings. The values are those of the pair with the highest work of separation less the cost of its two cuts, which is the potential's less what the bare slabs gain in DFT. Band edges are those of the unstrained bulk crystals in HSE06, plus any spin–orbit shift from r²SCAN in VASP, lined up by the atoms' potentials in each slab's middle, and followed to the interface along any field there.", "check_against_measurements": {"summary": "The valence offsets were compared with published measurements on 103 pairs, whatever face was measured, and the conduction offsets on 40, many of them derived from measured gaps. They were 0.91 and 0.93 eV off (root mean square). Half of the valence offsets were within 0.38 eV, but 19 missed by over 1 eV, and the worst by 3.9 eV. Sorted afterwards, those with a face that is said to be made neutral by a partly filled plane, or with a warning of a field, did no better than predicting no change, and those with a gap of over 6 eV were about 1.2 eV off. The work and the dipole are unchecked. About a fifth of the library was added after this comparison: most of its magnets, ordered alloys and semimetals, every crystal of over 24 atoms, and those with Pr, Nd or a noble gas.", "properties": {"valence offset": {"bar": "missed, with a mean error in a change of 0.92 eV, against a bar of 0.35 and 1.76 for predicting no change", "least_change_taken_as_resolved": "0.95 eV"}, "conduction offset": {"bar": "missed, with a mean error in a change of 0.70 eV, against a bar of 0.35 and 1.42 for predicting no change", "least_change_taken_as_resolved": "0.95 eV"}}}, "known_limit": "Our DFT code often warns that a k-mesh, which is shifted off Γ, lacks the crystal's symmetry. For 107 bulk crystals with that warning, the HSE06 gaps were within 0.1 eV of VASP's. Its effect on the slabs is untested.", "warnings": ["Nothing tests how far the two crystals would react in time, or whether this interface could be grown. Other faces, endings or oxygen contents can give very different values."], "substrate": {"formula": "BaWO4", "space_group": "I4_1/a", "lattice_lengths_A": [5.609, 5.609, 12.56], "face": "(101)", "cells_in_the_ending": 1, "outer_planes_before_relaxing": "BaO, O at 0.5 Å, O at 1.0 Å, WO at 1.4 Å", "on_the_relaxed_bare_face": "each element's outermost atom lies at a depth of 0.0 Å for O, 0.1 Å for Ba and 1.1 Å for W", "hse06_gap_eV": 6.22, "r2scan_rvv10_gap_without_spin_orbit_coupling_eV": 5.19, "spin_orbit_coupling_included": true, "bare_ionisation_energy_eV": 6.62, "bare_electron_affinity_eV": 0.41}, "film": {"formula": "Mg2PN3", "space_group": "Cmc2_1", "lattice_lengths_A": [9.699, 5.637, 4.687], "face": "(100)", "cells_in_the_ending": 1, "outer_planes_before_relaxing": "Mg₂N₂, P₂N₂ at 1.6 Å, Mg₂N₂ at 3.1 Å", "on_the_relaxed_bare_face": "each element's outermost atom lies at a depth of 0.0 Å for Mg, 0.1 Å for N and 1.5 Å for P", "note": "The lattice lengths are the unstrained crystal's, and the bare levels the strained film's.", "hse06_gap_eV": 5.15, "r2scan_rvv10_gap_without_spin_orbit_coupling_eV": 4.32, "spin_orbit_coupling_included": false, "bare_ionisation_energy_eV": 4.32, "bare_electron_affinity_eV": -0.83}, "fit": "3 cells of Mg₂PN₃(100) on 2 of BaWO₄(101), with [010] along [010], in 77.2 Å² and 240 atoms; the film is strained by −0.5% and −2.2% in the plane and +0.9% along its normal", "values": {"valence_offset_eV": 3.89, "conduction_offset_eV": 2.82, "work_of_separation_J_per_m2": 0.99, "shortest_distance_across_A": 2.07, "interface_dipole_eV": 1.58, "alignment": "staggered (type II), with the lower conduction edge in BaWO₄ and the higher valence edge in Mg₂PN₃"}, "standard_errors": {}, "definitions": {"valence_offset_eV": "The film's valence edge less the substrate's.", "conduction_offset_eV": "The film's conduction edge less the substrate's.", "work_of_separation_J_per_m2": "The energy to part the interface into two relaxed slabs, with the film still strained.", "shortest_distance_across_A": "The shortest distance between an atom of the substrate and one of the film.", "interface_dipole_eV": "How far joining raises the film's levels against the substrate's, from where a common vacuum level puts them."}, "search": ["the learned potential PET-MAD, with D3's dispersion, relaxed 32 placings, and has a work of separation of 1.15 J/m² for this one", "BaWO₄ ends, before relaxing and in one cell of its face, in BaO, O at 0.5 Å, O at 1.0 Å, WO at 1.4 Å", "Mg₂PN₃ ends, before relaxing and in one cell of its face, in Mg₂N₂, P₂N₂ at 1.6 Å, Mg₂N₂ at 3.1 Å"], "other_endings": [], "bonding": "shortest distance across 2.07 Å (Mg–O, the film's atom first); contacts within 1.17 times their covalent radii and 0.7 Å of both atoms' shortest: Mg–O 5.2 per nm² at 2.07–2.09 Å, N–Ba 2.6 per nm² at 2.63–2.65 Å, Mg–Ba 1.3 per nm² at 3.13 Å", "structure": {"cell_A": [[5.609, 0.0, 0.0], [0.0, 13.756, 0.0], [0.0, 0.0, 53.76]], "symbols": "Ba O O O W O O W O O O Ba Ba O O O W O O W O O O Ba Ba O O O W O O W O O O Ba Ba O O O W O O W O O O Ba Ba O O O W O O W O O O Ba Ba O O O W O O W O O O Ba Ba O O O W O O W O O O Ba Ba O O O W O O W O O O Ba Mg Mg N N P P N N N N Mg Mg Mg Mg N N P P N N N N Mg Mg Mg Mg N N P P N N N N Mg Mg Mg Mg N N P P N N N N Mg Mg Mg Mg N N P P N N N N Mg Mg Mg Mg N N P P N N N N Mg Mg Mg Mg N N P P N N N N Mg Mg Mg Mg N N P P N N N N Mg Mg Mg Mg N N P P N N N N Mg Mg Mg Mg N N P P N N N N Mg Mg Mg Mg N N P P N N N N Mg Mg Mg Mg N N P P N N N N Mg Mg", "substrate_atoms": 96, "positions_from_the_learned_potential_A": [[2.88, 1.78, 7.53], [1.74, 6.6, 7.42], [3.43, 4.28, 7.76], [0.66, 3.11, 8.32], [2.85, 5.77, 8.52], [1.44, 13.74, 8.79], [4.27, 1.68, 9.73], [5.61, 2.86, 9.93], [2.08, 5.41, 10.1], [4.91, 4.32, 10.68], [1.31, 2.25, 10.98], [2.81, 13.74, 11.2], [2.8, 4.03, 12.48], [4.31, 1.78, 12.7], [3.52, 6.6, 12.99], [0.72, 5.56, 13.45], [0.0, 1.16, 13.76], [1.3, 2.37, 14.01], [4.31, 3.97, 14.8], [0.0, 5.17, 15.04], [4.89, 0.78, 15.35], [4.89, 6.61, 15.82], [1.3, 4.55, 16.11], [2.8, 2.3, 16.32], [2.8, 6.31, 17.6], [4.31, 4.07, 17.82], [0.72, 2.01, 18.11], [3.52, 0.96, 18.57], [0.0, 3.45, 18.88], [1.3, 4.65, 19.13], [4.31, 6.25, 19.92], [2.8, 0.58, 20.16], [4.89, 3.06, 20.47], [2.09, 2.02, 20.94], [1.3, 6.84, 21.23], [2.8, 4.59, 21.45], [0.01, 1.82, 22.71], [4.13, 6.22, 23.2], [0.78, 4.37, 23.32], [3.61, 3.22, 24.15], [0.02, 5.79, 24.07], [3.9, 0.27, 24.04], [1.53, 1.5, 25.16], [2.9, 2.52, 25.62], [5.29, 5.51, 25.79], [2.23, 3.87, 26.58], [4.17, 1.74, 26.63], [5.45, 13.28, 26.0], [0.08, 8.66, 7.53], [4.54, 13.47, 7.42], [0.62, 11.16, 7.76], [3.47, 9.98, 8.32], [0.04, 12.64, 8.52], [4.25, 6.87, 8.79], [1.47, 8.56, 9.73], [2.8, 9.73, 9.93], [4.88, 12.29, 10.1], [2.1, 11.19, 10.68], [4.11, 9.12, 10.98], [0.0, 6.86, 11.2], [0.0, 10.91, 12.48], [1.51, 8.66, 12.7], [0.72, 13.47, 12.99], [3.52, 12.43, 13.45], [2.8, 8.04, 13.76], [4.1, 9.24, 14.01], [1.51, 10.84, 14.8], [2.8, 12.05, 15.04], [2.09, 7.65, 15.35], [2.09, 13.49, 15.82], [4.1, 11.43, 16.11], [0.0, 9.18, 16.32], [0.0, 13.19, 17.6], [1.51, 10.95, 17.82], [3.52, 8.88, 18.11], [0.72, 7.84, 18.57], [2.8, 10.33, 18.88], [4.1, 11.53, 19.13], [1.51, 13.13, 19.92], [0.0, 7.46, 20.16], [2.09, 9.94, 20.47], [4.89, 8.9, 20.94], [4.1, 13.72, 21.23], [0.0, 11.47, 21.45], [2.84, 8.64, 22.68], [1.17, 13.14, 23.18], [3.48, 11.28, 23.19], [0.79, 10.08, 23.99], [2.71, 12.69, 23.96], [1.24, 7.1, 24.12], [4.36, 8.35, 25.06], [0.12, 9.39, 25.48], [2.38, 12.33, 25.65], [5.07, 10.73, 26.45], [1.38, 8.63, 26.52], [2.82, 6.45, 26.27], [2.37, 1.75, 46.34], [4.23, 4.05, 46.34], [2.21, 3.85, 46.22], [4.39, 1.56, 46.22], [5.18, 1.86, 44.84], [1.43, 13.33, 44.84], [5.49, 3.51, 44.81], [1.12, 1.22, 44.82], [4.4, 1.54, 43.44], [2.21, 3.83, 43.45], [4.25, 4.01, 43.21], [2.36, 1.71, 43.21], [5.16, 1.72, 41.53], [1.44, 4.01, 41.53], [5.01, 3.82, 41.29], [1.6, 1.54, 41.3], [2.38, 1.86, 39.93], [4.21, 13.32, 39.93], [2.67, 3.51, 39.93], [3.92, 1.21, 39.93], [1.6, 1.54, 38.55], [5.01, 3.82, 38.56], [1.44, 4.01, 38.32], [5.16, 1.72, 38.33], [2.36, 1.72, 36.64], [4.24, 4.01, 36.64], [2.2, 3.82, 36.4], [4.4, 1.54, 36.41], [5.19, 1.86, 35.03], [1.41, 13.32, 35.03], [5.48, 3.51, 35.04], [1.12, 1.21, 35.03], [4.4, 1.54, 33.66], [2.2, 3.82, 33.67], [4.24, 4.0, 33.42], [2.37, 1.73, 33.43], [5.16, 1.7, 31.7], [1.43, 3.97, 31.7], [4.97, 3.8, 31.54], [1.62, 1.56, 31.53], [2.35, 1.84, 30.1], [4.22, 13.32, 30.09], [2.68, 3.49, 30.07], [3.9, 1.21, 30.09], [1.48, 1.47, 28.78], [5.07, 3.96, 28.79], [1.49, 3.98, 28.46], [5.06, 1.89, 28.48], [2.37, 6.34, 46.34], [4.23, 8.63, 46.34], [2.21, 8.44, 46.22], [4.39, 6.15, 46.22], [5.18, 6.45, 44.84], [1.43, 4.16, 44.84], [5.49, 8.1, 44.81], [1.12, 5.81, 44.82], [4.4, 6.12, 43.44], [2.21, 8.42, 43.45], [4.25, 8.59, 43.21], [2.36, 6.3, 43.21], [5.16, 6.3, 41.53], [1.44, 8.59, 41.53], [5.01, 8.4, 41.29], [1.6, 6.13, 41.3], [2.38, 6.45, 39.93], [4.21, 4.15, 39.93], [2.67, 8.1, 39.93], [3.92, 5.8, 39.93], [1.6, 6.13, 38.55], [5.01, 8.4, 38.56], [1.44, 8.59, 38.32], [5.16, 6.31, 38.33], [2.36, 6.3, 36.64], [4.24, 8.59, 36.64], [2.2, 8.4, 36.4], [4.4, 6.13, 36.41], [5.19, 6.45, 35.03], [1.41, 4.15, 35.03], [5.48, 8.1, 35.04], [1.12, 5.8, 35.03], [4.4, 6.13, 33.66], [2.2, 8.4, 33.67], [4.24, 8.6, 33.42], [2.35, 6.28, 33.4], [5.15, 6.31, 31.76], [1.42, 8.58, 31.74], [4.98, 8.42, 31.52], [1.56, 6.11, 31.49], [2.38, 6.44, 30.11], [4.22, 4.16, 30.14], [2.63, 8.09, 30.13], [3.91, 5.81, 30.21], [1.69, 6.1, 28.7], [4.97, 8.31, 28.75], [1.38, 8.72, 28.55], [5.28, 6.2, 28.7], [2.37, 10.92, 46.34], [4.23, 13.22, 46.34], [2.21, 13.02, 46.22], [4.39, 10.73, 46.22], [5.18, 11.03, 44.84], [1.43, 8.74, 44.84], [5.49, 12.68, 44.81], [1.12, 10.39, 44.82], [4.4, 10.71, 43.44], [2.21, 13.0, 43.45], [4.25, 13.18, 43.21], [2.36, 10.88, 43.21], [5.16, 10.89, 41.53], [1.44, 13.18, 41.53], [5.01, 12.99, 41.29], [1.6, 10.71, 41.3], [2.38, 11.03, 39.93], [4.21, 8.74, 39.93], [2.67, 12.68, 39.93], [3.92, 10.38, 39.93], [1.6, 10.71, 38.55], [5.01, 12.99, 38.56], [1.44, 13.18, 38.32], [5.16, 10.89, 38.33], [2.36, 10.89, 36.64], [4.24, 13.18, 36.64], [2.2, 12.99, 36.4], [4.4, 10.71, 36.41], [5.19, 11.03, 35.03], [1.41, 8.74, 35.03], [5.48, 12.68, 35.04], [1.12, 10.38, 35.03], [4.4, 10.71, 33.66], [2.2, 12.99, 33.67], [4.25, 13.17, 33.39], [2.37, 10.88, 33.44], [5.17, 10.87, 31.69], [1.45, 13.2, 31.79], [5.05, 13.02, 31.47], [1.61, 10.68, 31.58], [2.35, 11.02, 30.18], [4.19, 8.7, 30.11], [2.7, 12.67, 30.25], [3.9, 10.36, 30.1], [1.48, 10.8, 28.85], [4.94, 12.97, 28.69], [1.36, 13.12, 28.81], [5.06, 10.87, 28.48]], "relaxed_positions_A": [[2.88, 1.78, 7.53], [1.74, 6.6, 7.42], [3.43, 4.28, 7.76], [0.66, 3.11, 8.32], [2.85, 5.77, 8.52], [1.44, 13.74, 8.79], [4.27, 1.68, 9.73], [5.61, 2.86, 9.93], [2.08, 5.41, 10.1], [4.91, 4.32, 10.68], [1.31, 2.25, 10.98], [2.81, 13.74, 11.2], [2.8, 4.03, 12.48], [4.31, 1.78, 12.7], [3.52, 6.6, 12.99], [0.72, 5.56, 13.45], [0.0, 1.16, 13.76], [1.3, 2.37, 14.01], [4.31, 3.97, 14.8], [0.0, 5.17, 15.04], [4.89, 0.78, 15.35], [4.89, 6.61, 15.82], [1.3, 4.55, 16.11], [2.8, 2.3, 16.32], [2.8, 6.31, 17.6], [4.31, 4.07, 17.82], [0.72, 2.01, 18.11], [3.52, 0.96, 18.57], [0.0, 3.45, 18.88], [1.3, 4.65, 19.13], [4.31, 6.25, 19.92], [2.8, 0.58, 20.16], [4.89, 3.06, 20.47], [2.09, 2.02, 20.94], [1.3, 6.84, 21.23], [2.8, 4.59, 21.45], [0.01, 1.81, 22.77], [4.23, 6.28, 23.02], [0.77, 4.33, 23.21], [3.57, 3.21, 24.07], [0.05, 5.77, 23.98], [3.97, 0.19, 24.04], [1.55, 1.47, 25.13], [2.88, 2.57, 25.59], [5.2, 5.41, 25.64], [2.18, 3.92, 26.51], [4.18, 1.8, 26.57], [5.46, 13.32, 26.08], [0.08, 8.66, 7.53], [4.54, 13.47, 7.42], [0.62, 11.16, 7.76], [3.47, 9.98, 8.32], [0.04, 12.64, 8.52], [4.25, 6.87, 8.79], [1.47, 8.56, 9.73], [2.8, 9.73, 9.93], [4.88, 12.29, 10.1], [2.1, 11.19, 10.68], [4.11, 9.12, 10.98], [0.0, 6.86, 11.2], [0.0, 10.91, 12.48], [1.51, 8.66, 12.7], [0.72, 13.47, 12.99], [3.52, 12.43, 13.45], [2.8, 8.04, 13.76], [4.1, 9.24, 14.01], [1.51, 10.84, 14.8], [2.8, 12.05, 15.04], [2.09, 7.65, 15.35], [2.09, 13.49, 15.82], [4.1, 11.43, 16.11], [0.0, 9.18, 16.32], [0.0, 13.19, 17.6], [1.51, 10.95, 17.82], [3.52, 8.88, 18.11], [0.72, 7.84, 18.57], [2.8, 10.33, 18.88], [4.1, 11.53, 19.13], [1.51, 13.13, 19.92], [0.0, 7.46, 20.16], [2.09, 9.94, 20.47], [4.89, 8.9, 20.94], [4.1, 13.72, 21.23], [0.0, 11.47, 21.45], [2.86, 8.63, 22.75], [1.25, 13.18, 23.04], [3.48, 11.24, 23.12], [0.77, 10.08, 23.94], [2.73, 12.66, 23.91], [1.33, 7.0, 24.12], [4.41, 8.31, 25.04], [0.12, 9.43, 25.46], [2.33, 12.26, 25.57], [5.02, 10.76, 26.41], [1.39, 8.68, 26.48], [2.87, 6.49, 26.35], [2.35, 1.79, 46.34], [4.2, 4.08, 46.33], [2.19, 3.89, 46.22], [4.37, 1.6, 46.22], [5.15, 1.9, 44.84], [1.4, 13.36, 44.84], [5.47, 3.55, 44.81], [1.09, 1.26, 44.81], [4.38, 1.57, 43.44], [2.18, 3.87, 43.45], [4.22, 4.04, 43.21], [2.33, 1.75, 43.21], [5.14, 1.76, 41.53], [1.41, 4.04, 41.53], [4.98, 3.85, 41.29], [1.57, 1.58, 41.3], [2.36, 1.9, 39.93], [4.19, 13.36, 39.92], [2.65, 3.55, 39.93], [3.89, 1.25, 39.93], [1.57, 1.58, 38.55], [4.98, 3.85, 38.56], [1.41, 4.04, 38.32], [5.14, 1.76, 38.32], [2.33, 1.76, 36.63], [4.22, 4.04, 36.64], [2.18, 3.85, 36.4], [4.37, 1.58, 36.4], [5.16, 1.9, 35.03], [1.38, 13.36, 35.03], [5.45, 3.55, 35.03], [1.09, 1.25, 35.03], [4.38, 1.58, 33.66], [2.18, 3.85, 33.66], [4.21, 4.03, 33.43], [2.34, 1.76, 33.43], [5.12, 1.73, 31.7], [1.4, 4.01, 31.71], [4.94, 3.83, 31.52], [1.59, 1.6, 31.51], [2.32, 1.89, 30.08], [4.18, 13.37, 30.07], [2.64, 3.54, 30.06], [3.87, 1.26, 30.06], [1.46, 1.54, 28.75], [5.03, 4.03, 28.77], [1.45, 4.01, 28.44], [5.02, 1.96, 28.48], [2.35, 6.37, 46.34], [4.2, 8.67, 46.33], [2.19, 8.47, 46.22], [4.37, 6.18, 46.22], [5.15, 6.48, 44.84], [1.4, 4.19, 44.84], [5.47, 8.13, 44.81], [1.09, 5.84, 44.81], [4.38, 6.16, 43.44], [2.18, 8.45, 43.45], [4.22, 8.63, 43.21], [2.33, 6.33, 43.21], [5.14, 6.34, 41.53], [1.41, 8.63, 41.53], [4.98, 8.44, 41.29], [1.57, 6.16, 41.3], [2.36, 6.48, 39.93], [4.19, 4.19, 39.92], [2.65, 8.13, 39.93], [3.89, 5.83, 39.93], [1.57, 6.16, 38.55], [4.98, 8.44, 38.56], [1.41, 8.63, 38.32], [5.14, 6.34, 38.32], [2.33, 6.34, 36.63], [4.22, 8.63, 36.64], [2.18, 8.44, 36.4], [4.37, 6.16, 36.4], [5.16, 6.48, 35.03], [1.38, 4.19, 35.03], [5.45, 8.13, 35.03], [1.09, 5.83, 35.03], [4.38, 6.16, 33.66], [2.18, 8.44, 33.66], [4.21, 8.64, 33.42], [2.33, 6.32, 33.41], [5.12, 6.36, 31.78], [1.4, 8.62, 31.74], [4.94, 8.47, 31.49], [1.53, 6.15, 31.46], [2.36, 6.48, 30.11], [4.19, 4.21, 30.14], [2.6, 8.14, 30.11], [3.89, 5.85, 30.22], [1.69, 6.13, 28.67], [4.94, 8.36, 28.72], [1.35, 8.8, 28.55], [5.29, 6.27, 28.77], [2.35, 10.96, 46.34], [4.2, 13.25, 46.33], [2.19, 13.06, 46.22], [4.37, 10.77, 46.22], [5.15, 11.07, 44.84], [1.4, 8.78, 44.84], [5.47, 12.72, 44.81], [1.09, 10.43, 44.81], [4.38, 10.74, 43.44], [2.18, 13.04, 43.45], [4.22, 13.21, 43.21], [2.33, 10.92, 43.21], [5.14, 10.93, 41.53], [1.41, 13.21, 41.53], [4.98, 13.02, 41.29], [1.57, 10.75, 41.3], [2.36, 11.07, 39.93], [4.19, 8.77, 39.92], [2.65, 12.72, 39.93], [3.89, 10.42, 39.93], [1.57, 10.75, 38.55], [4.98, 13.02, 38.56], [1.41, 13.21, 38.32], [5.14, 10.93, 38.32], [2.33, 10.93, 36.63], [4.22, 13.21, 36.64], [2.18, 13.02, 36.4], [4.37, 10.75, 36.4], [5.16, 11.07, 35.03], [1.38, 8.77, 35.03], [5.45, 12.72, 35.03], [1.09, 10.42, 35.03], [4.38, 10.75, 33.66], [2.18, 13.02, 33.66], [4.22, 13.2, 33.4], [2.34, 10.91, 33.44], [5.14, 10.9, 31.7], [1.43, 13.24, 31.8], [5.03, 13.06, 31.43], [1.59, 10.71, 31.56], [2.32, 11.06, 30.17], [4.16, 8.75, 30.09], [2.67, 12.71, 30.24], [3.86, 10.4, 30.08], [1.45, 10.87, 28.84], [4.88, 13.02, 28.65], [1.31, 13.19, 28.85], [5.02, 10.91, 28.47]], "largest_force_eV_per_A": 0.059}, "run_times": ["structure search with the learned potential PET-MAD and D3 (240 atoms): 548 s on 16 vCPUs (AMD EPYC).", "r²SCAN+rVV10 potentials and edges of a bulk crystal in our DFT code, 2 runs (12 atoms): 6 to 14 s each on 16 vCPUs (AMD EPYC, Intel Xeon).", "HSE06 band edges of a bulk crystal in our DFT code, 2 runs (12 atoms): 14 to 25 s each on 16 vCPUs (AMD EPYC, Intel Xeon).", "r²SCAN+rVV10 relaxation of a slab in our DFT code, 3 runs (96 to 240 atoms): 126 to 1,325 s each on 16 vCPUs (AMD EPYC, Intel Xeon).", "r²SCAN+rVV10 single point of a slab in our DFT code, 3 runs (96 to 240 atoms): 64 to 320 s each on 16 vCPUs (Intel Xeon)."]}